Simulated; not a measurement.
{"formula": "Sc2SnSe4", "space_group": "C2/m", "property": "Bader charges", "method": {"name": "r²SCAN+rVV10, with Bader's analysis of the density", "program": "our DFT code", "known_error": "In our tests on over 100 crystals, our DFT code's and VASP's mean charges of an element differed by 0.01 e in the median, and by about 0.3 e at most, in perchlorates, where our DFT code's match a calculation with all the electrons."}, "notes": ["A Bader charge is not an oxidation state: in a salt it's usually smaller, and in an alloy it also counts how the atoms share the space.", "Our own script averages the atoms' charges, and gives any maximum of the density on a bond between two like atoms of a non-metal or metalloid to those atoms.", "The values leave out spin–orbit coupling."], "caution": "The crystal's structure or ground state is in some doubt; see the notes after the results.", "values": {"mean_charges_e": {"Sc": 1.79, "Sn": 1.02, "Se": -1.15}, "mean_basin_volumes_Å3": {"Sc": 10.8, "Sn": 23.8, "Se": 34.2}}, "structure": {"cell": {"a": 15.247, "b": 3.919, "c": 6.708, "beta": 114.23}, "sites": [["Sc", "4i", 0.2625, 0, 0.2759], ["Sn", "2a", 0, 0, 0], ["Se", "4i", 0.1352, 0, 0.4682], ["Se", "4i", 0.3539, 0, 0.0081]], "relaxed_in": "r²SCAN+rVV10", "starting_structure": "a guess, made by putting other elements into a known structure and scaling its cell"}, "ground_state": {"method": "r²SCAN+rVV10", "program": "our DFT code", "energy_above_hull_meV_per_atom": 64, "magnetic_order": "none"}, "notes_on_the_results": {"notes": ["The remaining notes are on the crystal's structure and ground state.", "Another structure of this formula, one built by analogy in space group Pnma, lies 31 meV per atom below the crystal.", "In r²SCAN+rVV10, a gap as narrow as this crystal's is often half the real one, or less."]}, "run_times": {"this_property": ["Our DFT code, r²SCAN+rVV10 single point with Bader charges (7 atoms, 240 k-points): 26 s on 4 vCPUs (AMD EPYC)."]}}